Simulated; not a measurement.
{"material": "I4/mcm Hf₂Ge(101) on Fm-3m PbSe(100)", "family": "metals on semiconductors and insulators", "design": {"substrate": "PbSe", "film": "Hf2Ge", "fit": 1}, "method": "One abrupt interface between two stoichiometric slabs in vacuum, at 0 K, with the film strained to the substrate. Indices are on the axes of each space group's standard setting. Each crystal was relaxed beforehand in r²SCAN+rVV10 in VASP. The learned potential PET-MAD ranked its faces and endings, and with D3 chose the arrangement, and but for magnetic metals and some other magnets set the film's thinning and inner displacements and each slab's far face, which DFT holds as they are. r²SCAN+rVV10 in our DFT code (PAW, 480 eV, dipole correction) relaxed up to 6 Å on each side of the interface, and the same atoms of each slab alone, for up to three pairs of endings. The values are those of the pair with the highest work of separation less the cost of its two cuts, which is the potential's less what the bare slabs gain in DFT. Band edges are those of the unstrained bulk crystals in HSE06, plus any spin–orbit shift, lined up by the atoms' potentials in each slab's middle, and followed to the interface along any field there. The spin–orbit shifts of PbSe are HSE06's own, on that build. They're how far the whole zone's edges move, against the mean potential, when the coupling is turned on.", "check_against_measurements": {"summary": "The barriers were compared with published measurements on 249 pairs, whatever face was measured and with a pair's two barriers related by its measured gap, and were 0.45 eV off for electrons and 0.53 for holes (root mean square), with the largest misses on wide gaps. Their differences between two substrates under one metal beat predicting none, though for electrons only narrowly without the gaps of over 5 eV, but those between two metals on one substrate didn't: they were 0.44 eV off against 0.38, though 70% of those measured at 0.2 eV or more had the right sign. The works were compared with those of 62 pairs, mostly from liquid drops on ceramics or glass and then raised by 28% (the median by which the solid metals' calculated surface energies exceed their liquids' measured surface tensions), and were 0.76 J/m² too high on average, most of all on nitrides, SiC and diamond, and their differences were worse than predicting none (1.04 against 0.54 J/m²). The dipole is unchecked. Where two metals' barriers were calculated to differ by 0.65 eV or more, the measured difference was typically a third of that, so a ranking of metals is the calculation's, and may not hold in real contacts. The 25 electron barriers that were calculated at 0.6 eV or less, with 1.5 eV or more for holes, were 0.5 eV too low on average. About a fifth of the library was added after this comparison: most of its magnets, ordered alloys and semimetals, every crystal of over 24 atoms, and those with Pr, Nd or a noble gas. Eleven electron barriers with those metals, seven of them Cr's, were then 0.77 eV off, or 0.43 without Cr on BN, which was 2.2 eV too low. Three more were stopped unfinished.", "properties": {"electron barrier": {"bar": "missed, with an error in a change of substrate of 0.63 eV, against a bar of 0.40 and 1.31 for predicting no change", "least_change_taken_as_resolved": "0.65 eV"}, "hole barrier": {"bar": "missed, with an error in a change of substrate of 0.80 eV, against a bar of 0.40 and 1.71 for predicting no change", "least_change_taken_as_resolved": "0.8 eV"}}, "failed": {"a barrier's change between two metals on one substrate": "an error of 0.44 eV, against a bar of 0.40 and 0.38 for predicting no change", "work of separation": "an error in a change of 1.04 J/m², against a bar of 0.45 and 0.54 for predicting no change"}}, "known_limit": "Against measurements of liquid metals on crystals with a gap, this method's works of separation did worse than predicting no change. They are those of ideal, clean faces, and can be many times the measured ones, above all on diamond, SiC and nitrides. Our DFT code often warns that a k-mesh, which is shifted off Γ, lacks the crystal's symmetry. For 107 bulk crystals with that warning, the HSE06 gaps were within 0.1 eV of VASP's. Its effect on the slabs is untested.", "warnings": ["Nothing tests how far the two crystals would react in time, or whether this interface could be grown. Other faces, endings or oxygen contents can give very different values."], "caution": "Some of these results are doubtful; see the notes after them.", "substrate": {"formula": "PbSe", "space_group": "Fm-3m", "lattice_lengths_A": [6.145, 6.145, 6.145], "face": "(100)", "cells_in_the_ending": 1, "outer_planes_before_relaxing": "PbSe, PbSe at 3.1 Å", "on_the_relaxed_bare_face": "each element's outermost atom lies at a depth of 0.0 Å for Se and 0.0 Å for Pb", "hse06_gap_eV": 0.15, "r2scan_rvv10_gap_without_spin_orbit_coupling_eV": 0.57, "spin_orbit_coupling_included": true, "bare_ionisation_energy_eV": 4.46, "bare_electron_affinity_eV": 4.3}, "film": {"formula": "Hf2Ge", "space_group": "I4/mcm", "lattice_lengths_A": [6.576, 6.576, 5.258], "face": "(101)", "cells_in_the_ending": 1, "outer_planes_before_relaxing": "Hf, Ge at 0.4 Å, Hf at 0.8 Å, Hf at 2.1 Å", "on_the_relaxed_bare_face": "each element's outermost atom lies at a depth of 0.0 Å for Ge and 0.0 Å for Hf", "note": "The lattice lengths are the unstrained crystal's, and the bare levels the strained film's.", "bare_work_function_eV": 3.6}, "fit": "4 cells of Hf₂Ge(101) on 6 of PbSe(100), with [10-1] along [011], in 113.3 Å² and 168 atoms; the film is strained by +3.2% and −0.9% in the plane and −0.2% along its normal", "values": {"electron_barrier_eV": null, "hole_barrier_eV": null, "work_of_separation_J_per_m2": 1.85, "shortest_distance_across_A": 2.54, "interface_dipole_eV": null}, "standard_errors": {"electron_barrier_eV": null, "hole_barrier_eV": null, "interface_dipole_eV": null}, "definitions": {"electron_barrier_eV": "The substrate's conduction edge less the Fermi level.", "hole_barrier_eV": "The Fermi level less the substrate's valence edge.", "work_of_separation_J_per_m2": "The energy to part the interface into two relaxed slabs, with the film still strained.", "shortest_distance_across_A": "The shortest distance between an atom of the substrate and one of the film.", "interface_dipole_eV": "How far joining raises the film's levels against the substrate's, from where a common vacuum level puts them.", "standard_errors": "Rough allowances for tied endings, a field in a slab, charge in r²SCAN's bands or a semimetal's gap on the k-mesh. They aren't statistical, and leave out the method's own error."}, "search": ["the learned potential PET-MAD, with D3's dispersion, relaxed 32 placings, and has a work of separation of 1.68 J/m² for this one", "PbSe ends, before relaxing and in one cell of its face, in PbSe, PbSe at 3.1 Å", "Hf₂Ge ends, before relaxing and in one cell of its face, in Hf, Ge at 0.4 Å, Hf at 0.8 Å, Hf at 2.1 Å"], "other_endings": [], "bonding": "shortest distance across 2.54 Å (Hf–Se, the film's atom first); contacts within 1.17 times their covalent radii and 0.7 Å of both atoms' shortest: Hf–Se 11.5 per nm² at 2.54–2.93 Å, Ge–Pb 4.4 per nm² at 2.88–2.97 Å, Hf–Pb 6.2 per nm² at 3.02–3.32 Å", "structure": {"cell_A": [[8.69, 0.0, 0.0], [0.0, 13.036, 0.0], [0.0, 0.0, 48.0]], "symbols": "Pb Se Pb Se Pb Se Pb Se Pb Se Pb Se Pb Se Pb Se Pb Se Pb Se Pb Se Pb Se Pb Se Pb Se Pb Se Pb Se Pb Se Pb Se Pb Se Pb Se Pb Se Pb Se Pb Se Pb Se Pb Se Pb Se Pb Se Pb Se Pb Se Pb Se Pb Se Pb Se Pb Se Pb Se Pb Se Pb Se Pb Se Pb Se Pb Se Pb Se Pb Se Pb Se Pb Se Pb Se Pb Se Pb Se Pb Se Pb Se Hf Ge Hf Hf Ge Hf Hf Ge Hf Hf Ge Hf Hf Ge Hf Hf Ge Hf Hf Ge Hf Hf Ge Hf Hf Ge Hf Hf Ge Hf Hf Ge Hf Hf Ge Hf Hf Ge Hf Hf Ge Hf Hf Ge Hf Hf Ge Hf Hf Ge Hf Hf Ge Hf Hf Ge Hf Hf Ge Hf Hf Ge Hf Hf Ge Hf Hf Ge Hf Hf Ge Hf", "substrate_atoms": 96, "positions_from_the_learned_potential_A": [[2.17, 2.17, 6.63], [8.69, 13.03, 6.61], [8.69, 13.04, 9.51], [2.17, 2.17, 9.52], [2.17, 2.17, 12.72], [0.0, 0.0, 12.72], [0.0, 0.0, 15.79], [2.17, 2.17, 15.79], [2.17, 2.17, 18.86], [0.0, 0.0, 18.86], [0.0, 0.0, 21.93], [2.17, 2.17, 21.93], [2.13, 2.12, 24.9], [0.05, 0.01, 24.95], [8.19, 0.07, 28.14], [1.95, 1.64, 28.77], [2.17, 6.52, 6.63], [8.69, 4.34, 6.61], [8.69, 4.34, 9.51], [2.17, 6.51, 9.52], [2.17, 6.52, 12.72], [0.0, 4.35, 12.72], [0.0, 4.35, 15.79], [2.17, 6.52, 15.79], [2.17, 6.52, 18.86], [0.0, 4.35, 18.86], [0.0, 4.35, 21.93], [2.17, 6.52, 21.93], [2.12, 6.46, 24.9], [0.03, 4.34, 24.95], [8.25, 4.73, 29.34], [2.3, 6.77, 28.02], [2.17, 10.86, 6.63], [8.69, 8.68, 6.61], [8.69, 8.69, 9.51], [2.17, 10.86, 9.52], [2.17, 10.86, 12.72], [0.0, 8.69, 12.72], [0.0, 8.69, 15.79], [2.17, 10.86, 15.79], [2.17, 10.86, 18.86], [0.0, 8.69, 18.86], [0.0, 8.69, 21.93], [2.17, 10.86, 21.93], [2.16, 10.91, 24.87], [0.04, 8.73, 24.91], [8.41, 8.13, 27.97], [1.37, 10.75, 28.92], [6.51, 2.17, 6.63], [4.34, 13.03, 6.61], [4.34, 13.04, 9.51], [6.51, 2.17, 9.52], [6.52, 2.17, 12.72], [4.35, 0.0, 12.72], [4.35, 0.0, 15.79], [6.52, 2.17, 15.79], [6.52, 2.17, 18.86], [4.35, 0.0, 18.86], [4.35, 0.0, 21.93], [6.52, 2.17, 21.93], [6.49, 2.21, 24.89], [4.35, 0.0, 24.92], [4.58, 0.13, 28.51], [6.12, 2.47, 27.96], [6.51, 6.52, 6.63], [4.34, 4.34, 6.61], [4.34, 4.34, 9.51], [6.51, 6.51, 9.52], [6.52, 6.52, 12.72], [4.35, 4.35, 12.72], [4.35, 4.35, 15.79], [6.52, 6.52, 15.79], [6.52, 6.52, 18.86], [4.35, 4.35, 18.86], [4.35, 4.35, 21.93], [6.52, 6.52, 21.93], [6.51, 6.44, 24.9], [4.38, 4.38, 24.9], [3.58, 4.05, 28.07], [5.69, 7.2, 28.96], [6.51, 10.86, 6.63], [4.34, 8.68, 6.61], [4.34, 8.69, 9.51], [6.51, 10.86, 9.52], [6.52, 10.86, 12.72], [4.35, 8.69, 12.72], [4.35, 8.69, 15.79], [6.52, 10.86, 15.79], [6.52, 10.86, 18.86], [4.35, 8.69, 18.86], [4.35, 8.69, 21.93], [6.52, 10.86, 21.93], [6.47, 10.82, 24.96], [4.39, 8.69, 24.95], [3.87, 9.24, 28.01], [6.54, 10.64, 28.17], [5.38, 1.68, 41.39], [7.92, 0.46, 41.32], [1.77, 1.55, 40.67], [3.58, 12.59, 39.54], [6.28, 0.55, 39.08], [0.24, 12.59, 38.73], [1.9, 1.57, 37.45], [4.56, 0.55, 37.07], [2.87, 11.34, 36.67], [0.23, 12.59, 35.42], [2.87, 0.58, 35.01], [5.52, 12.58, 34.65], [2.83, 11.35, 33.32], [1.17, 0.58, 32.96], [3.84, 1.58, 32.6], [5.53, 12.59, 31.46], [8.1, 0.51, 30.96], [2.2, 12.65, 30.6], [5.38, 8.19, 41.39], [7.92, 6.98, 41.32], [1.77, 8.06, 40.67], [3.58, 6.07, 39.54], [6.28, 7.07, 39.08], [0.24, 6.07, 38.73], [1.9, 8.09, 37.45], [4.56, 7.07, 37.07], [2.87, 4.82, 36.67], [0.23, 6.08, 35.42], [2.88, 7.1, 35.03], [5.52, 6.08, 34.62], [2.86, 4.85, 33.36], [1.16, 7.09, 32.96], [3.82, 8.09, 32.6], [5.56, 6.07, 31.35], [8.25, 7.16, 30.91], [2.22, 6.15, 30.58], [1.03, 4.93, 41.39], [3.58, 3.72, 41.32], [6.12, 4.81, 40.67], [7.93, 2.81, 39.54], [1.93, 3.81, 39.08], [4.59, 2.81, 38.73], [6.25, 4.83, 37.45], [0.21, 3.81, 37.07], [7.22, 1.57, 36.67], [4.57, 2.82, 35.42], [7.22, 3.84, 35.02], [1.17, 2.83, 34.61], [7.19, 1.57, 33.4], [5.53, 3.81, 32.98], [8.19, 4.83, 32.59], [1.23, 2.77, 31.22], [3.82, 3.88, 30.9], [6.37, 2.63, 30.56], [1.03, 11.45, 41.39], [3.58, 10.24, 41.32], [6.12, 11.32, 40.67], [7.93, 9.33, 39.54], [1.93, 10.33, 39.08], [4.59, 9.33, 38.73], [6.25, 11.35, 37.45], [0.21, 10.33, 37.07], [7.22, 8.08, 36.67], [4.57, 9.33, 35.44], [7.22, 10.34, 35.03], [1.18, 9.34, 34.63], [7.18, 8.08, 33.32], [5.5, 10.31, 32.99], [8.19, 11.32, 32.63], [1.21, 9.38, 31.3], [3.9, 10.35, 30.92], [6.49, 9.36, 30.54]], "relaxed_positions_A": [[2.17, 2.17, 6.63], [8.69, 13.03, 6.61], [8.69, 13.04, 9.51], [2.17, 2.17, 9.52], [2.17, 2.17, 12.72], [0.0, 0.0, 12.72], [0.0, 0.0, 15.79], [2.17, 2.17, 15.79], [2.17, 2.17, 18.86], [0.0, 0.0, 18.86], [0.0, 0.0, 21.93], [2.17, 2.17, 21.93], [2.12, 2.13, 24.89], [0.01, 0.02, 24.95], [7.88, 0.21, 28.0], [1.83, 1.53, 28.67], [2.17, 6.52, 6.63], [8.69, 4.34, 6.61], [8.69, 4.34, 9.51], [2.17, 6.51, 9.52], [2.17, 6.52, 12.72], [0.0, 4.35, 12.72], [0.0, 4.35, 15.79], [2.17, 6.52, 15.79], [2.17, 6.52, 18.86], [0.0, 4.35, 18.86], [0.0, 4.35, 21.93], [2.17, 6.52, 21.93], [2.1, 6.57, 24.95], [-0.0, 4.35, 24.96], [8.4, 4.64, 29.44], [1.91, 7.33, 28.07], [2.17, 10.86, 6.63], [8.69, 8.68, 6.61], [8.69, 8.69, 9.51], [2.17, 10.86, 9.52], [2.17, 10.86, 12.72], [0.0, 8.69, 12.72], [0.0, 8.69, 15.79], [2.17, 10.86, 15.79], [2.17, 10.86, 18.86], [0.0, 8.69, 18.86], [0.0, 8.69, 21.93], [2.17, 10.86, 21.93], [2.14, 10.9, 24.86], [-0.01, 8.71, 24.93], [7.74, 7.35, 27.94], [0.31, 10.76, 29.72], [6.51, 2.17, 6.63], [4.34, 13.03, 6.61], [4.34, 13.04, 9.51], [6.51, 2.17, 9.52], [6.52, 2.17, 12.72], [4.35, 0.0, 12.72], [4.35, 0.0, 15.79], [6.52, 2.17, 15.79], [6.52, 2.17, 18.86], [4.35, 0.0, 18.86], [4.35, 0.0, 21.93], [6.52, 2.17, 21.93], [6.46, 2.27, 24.86], [4.33, 0.0, 24.95], [4.5, 0.18, 28.52], [5.97, 2.58, 27.91], [6.51, 6.52, 6.63], [4.34, 4.34, 6.61], [4.34, 4.34, 9.51], [6.51, 6.51, 9.52], [6.52, 6.52, 12.72], [4.35, 4.35, 12.72], [4.35, 4.35, 15.79], [6.52, 6.52, 15.79], [6.52, 6.52, 18.86], [4.35, 4.35, 18.86], [4.35, 4.35, 21.93], [6.52, 6.52, 21.93], [6.47, 6.47, 24.88], [4.34, 4.39, 24.88], [3.09, 4.04, 28.05], [4.73, 7.46, 29.74], [6.51, 10.86, 6.63], [4.34, 8.68, 6.61], [4.34, 8.69, 9.51], [6.51, 10.86, 9.52], [6.52, 10.86, 12.72], [4.35, 8.69, 12.72], [4.35, 8.69, 15.79], [6.52, 10.86, 15.79], [6.52, 10.86, 18.86], [4.35, 8.69, 18.86], [4.35, 8.69, 21.93], [6.52, 10.86, 21.93], [6.44, 10.79, 24.94], [4.33, 8.7, 24.95], [3.15, 10.04, 28.04], [6.1, 10.54, 28.06], [5.55, 1.61, 41.38], [8.09, 0.4, 41.31], [1.94, 1.48, 40.66], [3.76, 12.53, 39.53], [6.45, 0.49, 39.08], [0.42, 12.53, 38.72], [2.08, 1.5, 37.44], [4.73, 0.49, 37.06], [3.04, 11.28, 36.66], [0.37, 12.53, 35.4], [3.01, 0.52, 34.99], [5.65, 12.52, 34.6], [3.0, 11.31, 33.34], [1.28, 0.51, 32.94], [3.94, 1.53, 32.57], [5.63, 12.54, 31.4], [8.09, 0.61, 30.91], [2.2, 12.63, 30.56], [5.55, 8.13, 41.38], [8.09, 6.92, 41.31], [1.94, 8.0, 40.66], [3.76, 6.01, 39.53], [6.45, 7.01, 39.08], [0.42, 6.01, 38.72], [2.08, 8.02, 37.44], [4.73, 7.0, 37.06], [3.04, 4.76, 36.66], [0.39, 6.01, 35.42], [3.04, 7.04, 34.98], [5.69, 6.02, 34.6], [3.02, 4.78, 33.31], [1.37, 6.99, 32.97], [4.04, 8.03, 32.52], [5.83, 5.88, 31.39], [8.31, 7.14, 30.85], [2.37, 6.2, 30.47], [1.2, 4.87, 41.38], [3.75, 3.66, 41.31], [6.29, 4.74, 40.66], [8.1, 2.75, 39.53], [2.11, 3.75, 39.08], [4.76, 2.75, 38.72], [6.42, 4.76, 37.44], [0.38, 3.74, 37.06], [7.39, 1.5, 36.66], [4.71, 2.74, 35.41], [7.36, 3.77, 35.02], [1.32, 2.77, 34.58], [7.32, 1.52, 33.38], [5.67, 3.72, 32.99], [8.4, 4.77, 32.65], [1.34, 2.7, 31.23], [3.89, 3.84, 30.84], [6.39, 2.65, 30.49], [1.2, 11.39, 41.38], [3.75, 10.18, 41.31], [6.29, 11.26, 40.66], [8.1, 9.27, 39.53], [2.11, 10.27, 39.08], [4.76, 9.27, 38.72], [6.42, 11.28, 37.44], [0.38, 10.26, 37.06], [7.39, 8.02, 36.66], [4.74, 9.27, 35.4], [7.37, 10.29, 34.97], [1.34, 9.27, 34.6], [7.39, 8.03, 33.32], [5.69, 10.25, 32.91], [8.32, 11.32, 32.52], [1.45, 9.21, 31.42], [3.85, 10.41, 30.83], [6.62, 9.39, 30.4]], "largest_force_eV_per_A": 0.055}, "notes_on_the_results": {"warnings": ["Spin–orbit coupling may close or invert PbSe's gap, so its edges may be out by a few tenths of an eV.", "The joined cell has rearranged, moving an atom of Se in PbSe by 2.6 Å, and another search could end elsewhere.", "The crystals have begun to react or mix, and the values include that. These atoms have lost at least half of their shortest bonds to their own crystal, and are bonded to the other: 2 Se of PbSe (from Pb to Hf).", "The comparison with measurements had no search of the whole zone, and took every spin–orbit shift from r²SCAN, so it doesn't test how the edges of PbSe are found here."], "why_null": "Values of electron_barrier_eV, hole_barrier_eV and interface_dipole_eV that aren't known to be sound are left out."}, "run_times": ["structure search with the learned potential PET-MAD and D3 (168 atoms): 278 s on 16 vCPUs (AMD EPYC).", "r²SCAN+rVV10 potentials and edges of a bulk crystal in our DFT code (2 atoms): 4 s on 16 vCPUs (AMD EPYC).", "HSE06 band edges of a bulk crystal in our DFT code (2 atoms): 6 s on 16 vCPUs (AMD EPYC).", "r²SCAN+rVV10 relaxation of a slab in our DFT code, 3 runs (72 to 168 atoms): 53 to 2,653 s each on 16 vCPUs (AMD EPYC, Intel Xeon).", "r²SCAN+rVV10 single point of a slab in our DFT code (168 atoms): 755 s on 60 vCPUs (Intel Xeon).", "r²SCAN+rVV10 single point of a slab in our DFT code, 2 runs (72 to 96 atoms): 166 to 291 s each on 16 vCPUs (AMD EPYC, Intel Xeon).", "HSE06 band edges of PbSe, at listed points and over the zone, in our DFT code (2 atoms): 9 s on 16 vCPUs (Intel Xeon).", "HSE06 band edges of PbSe over the zone, without and with spin–orbit coupling, each started from r²SCAN, in our DFT code (2 atoms): 41 s on 16 vCPUs (Intel Xeon)."]}